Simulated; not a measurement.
{"series": "Selective deposition: HfCl₄ [hafnium tetrachloride] on a layer of SiMe₂(nOct)(NMe₂) [(dimethylamino)dimethyl(octyl)silane] on each surface", "what_changes": "the surface", "about": "These values are gathered from the members' own records, and the series may have further members that aren't given here. A pair of members is compared in the methods that have both. The methods disagree on it if two put it in opposite orders, each by more than any stated margin, and it's otherwise too close to tell if one is within that margin. Signs are counted likewise. A percentage is null where the mean size is within the margin. Agreement between methods doesn't show that they're right.", "quantities": [{"quantity": "the whole precursor's adsorption energy on the full layer, in eV", "methods_and_checks": ["Plane-wave PAW DFT on slabs in the DFT code. Learned potentials proposed the structures, r²SCAN+rVV10 converged them, and any other method is a single point on those. Energies have no zero-point terms. Each member has the fastest of its searched reactions, by transition-state theory at 250 °C and 10 Pa, so the sort can change along the series. A product can fall back until its by-product leaves, or until a further step uses it up, which is assumed to take a second. An H atom that splits off an arriving molecule on a metal is assumed not to return. The layer is one packing in a small periodic cell, on an ideal slab, and a missing molecule repeats in every cell. A real layer has a range of gaps, and boundaries and dirt, and can spread aside to make room. A co-reactant can also change it, as by hydrolysing a silane's remaining ligands. So these numbers don't say whether a real film grows. No barrier in a layer has been checked against a measurement. Forty cases on layers were searched again, from another seed and with twice the effort. In r²SCAN+rVV10, 76 bound states moved by 0.06 eV on average (5% of the binding), and three were lower by 0.2 to 0.9 eV. 126 reactions' tops moved by 0.15 eV (13% of their mean distance from the gas's level): 12 were lower by 0.2 to 1.3 eV, and 14 higher by 0.2 to 1.0. So the fastest rate at 250 °C moved over a hundredfold on 17 of 75 faces. Both searches share their potentials and their rules for sites, and can miss the same path. These are calculated steps on ideal slabs, and no forecast of whether or where a film grows, even where the methods agree. A rule that we built on such steps called 22 of 50 published cases of selective deposition rightly (44%), where always saying “no selectivity” gets 25."], "members": [{"member": "amorphous HfO₂ with 6.7 OH per nm²", "r²SCAN+rVV10": -0.59, "rev-vdW-DF2": -0.56, "optB88-vdW": -0.79, "HSE06-D3(BJ)": -0.72, "ωB97M-V": -0.65}, {"member": "amorphous SiO₂ with 4.1 OH per nm²", "r²SCAN+rVV10": -0.66, "rev-vdW-DF2": -0.57, "optB88-vdW": -0.82, "HSE06-D3(BJ)": -0.78, "ωB97M-V": -0.74}, {"member": "bare Cu(111)", "r²SCAN+rVV10": -0.43, "rev-vdW-DF2": -0.38, "optB88-vdW": -0.55}, {"member": "bare Ru(0001)", "note": "It binds more strongly beyond a barrier to its entry.", "r²SCAN+rVV10": -0.37, "rev-vdW-DF2": -0.31, "optB88-vdW": -0.63}, {"member": "bare W(110)", "note": "It binds more strongly beyond a barrier to its entry.", "r²SCAN+rVV10": -0.54, "rev-vdW-DF2": -0.48, "optB88-vdW": -0.76}], "agreement": {"margin": 0.1, "all methods": {"on_each_member's_sign": {"agree": 5, "disagree": 0}, "on_each_pair's_order": {"agree": 5, "disagree": 0, "too_close_to_tell": 5}}, "rev-vdW-DF2 against r²SCAN+rVV10": {"on_each_member's_sign": {"agree": 5, "disagree": 0}, "on_each_pair's_order": {"agree": 5, "disagree": 0, "too_close_to_tell": 5}, "mean_difference": 0.058, "mean_absolute_difference_as_percent_of_the_mean_size": 11.2, "mean_absolute_difference_in_changes_between_members_as_percent_of_their_mean_size": 17.6}, "optB88-vdW against r²SCAN+rVV10": {"on_each_member's_sign": {"agree": 5, "disagree": 0}, "on_each_pair's_order": {"agree": 6, "disagree": 0, "too_close_to_tell": 4}, "mean_difference": -0.192, "mean_absolute_difference_as_percent_of_the_mean_size": 37.1, "mean_absolute_difference_in_changes_between_members_as_percent_of_their_mean_size": 45.9}, "HSE06-D3(BJ) against r²SCAN+rVV10": {"on_each_member's_sign": {"agree": 2, "disagree": 0}, "on_each_pair's_order": {"agree": 0, "disagree": 0, "too_close_to_tell": 1}, "mean_difference": -0.125, "mean_absolute_difference_as_percent_of_the_mean_size": 20.0, "mean_absolute_difference_in_changes_between_members_as_percent_of_their_mean_size": null}, "ωB97M-V against r²SCAN+rVV10": {"on_each_member's_sign": {"agree": 2, "disagree": 0}, "on_each_pair's_order": {"agree": 0, "disagree": 0, "too_close_to_tell": 1}, "mean_difference": -0.07, "mean_absolute_difference_as_percent_of_the_mean_size": 11.2, "mean_absolute_difference_in_changes_between_members_as_percent_of_their_mean_size": null}}}, {"quantity": "the energy of the fastest reaction's top on the full layer, from the reactants, in eV"}, {"quantity": "the whole precursor's adsorption energy on the layer with one molecule missing, in eV", "methods_and_checks": ["Plane-wave PAW DFT on slabs in the DFT code. Learned potentials proposed the structures, r²SCAN+rVV10 converged them, and any other method is a single point on those. Energies have no zero-point terms. Each member has the fastest of its searched reactions, by transition-state theory at 250 °C and 10 Pa, so the sort can change along the series. A product can fall back until its by-product leaves, or until a further step uses it up, which is assumed to take a second. An H atom that splits off an arriving molecule on a metal is assumed not to return. The layer is one packing in a small periodic cell, on an ideal slab, and a missing molecule repeats in every cell. A real layer has a range of gaps, and boundaries and dirt, and can spread aside to make room. A co-reactant can also change it, as by hydrolysing a silane's remaining ligands. So these numbers don't say whether a real film grows. No barrier in a layer has been checked against a measurement. Forty cases on layers were searched again, from another seed and with twice the effort. In r²SCAN+rVV10, 76 bound states moved by 0.06 eV on average (5% of the binding), and three were lower by 0.2 to 0.9 eV. 126 reactions' tops moved by 0.15 eV (13% of their mean distance from the gas's level): 12 were lower by 0.2 to 1.3 eV, and 14 higher by 0.2 to 1.0. So the fastest rate at 250 °C moved over a hundredfold on 17 of 75 faces. Both searches share their potentials and their rules for sites, and can miss the same path. These are calculated steps on ideal slabs, and no forecast of whether or where a film grows, even where the methods agree. A rule that we built on such steps called 22 of 50 published cases of selective deposition rightly (44%), where always saying “no selectivity” gets 25."], "members": [{"member": "amorphous HfO₂ with 6.7 OH per nm²", "r²SCAN+rVV10": -2.3, "rev-vdW-DF2": -1.92, "optB88-vdW": -2.22, "HSE06-D3(BJ)": -2.45, "ωB97M-V": -2.51}, {"member": "amorphous SiO₂ with 4.1 OH per nm²", "r²SCAN+rVV10": -0.96, "rev-vdW-DF2": -0.73, "optB88-vdW": -0.95, "HSE06-D3(BJ)": -1.08, "ωB97M-V": -1.07}, {"member": "bare Cu(111)", "r²SCAN+rVV10": -1.62, "rev-vdW-DF2": -1.18, "optB88-vdW": -1.36}, {"member": "bare Ru(0001)", "note": "It binds more strongly beyond a barrier to its entry.", "r²SCAN+rVV10": -0.5, "rev-vdW-DF2": -0.41, "optB88-vdW": -0.61}, {"member": "bare W(110)", "r²SCAN+rVV10": -2.61, "rev-vdW-DF2": -2.23, "optB88-vdW": -2.26}], "agreement": {"margin": 0.1, "all methods": {"on_each_member's_sign": {"agree": 5, "disagree": 0}, "on_each_pair's_order": {"agree": 9, "disagree": 0, "too_close_to_tell": 1}}, "rev-vdW-DF2 against r²SCAN+rVV10": {"on_each_member's_sign": {"agree": 5, "disagree": 0}, "on_each_pair's_order": {"agree": 10, "disagree": 0}, "mean_difference": 0.304, "mean_absolute_difference_as_percent_of_the_mean_size": 19.0, "mean_absolute_difference_in_changes_between_members_as_percent_of_their_mean_size": 15.3}, "optB88-vdW against r²SCAN+rVV10": {"on_each_member's_sign": {"agree": 5, "disagree": 0}, "on_each_pair's_order": {"agree": 9, "disagree": 0, "too_close_to_tell": 1}, "mean_difference": 0.118, "mean_absolute_difference_as_percent_of_the_mean_size": 10.1, "mean_absolute_difference_in_changes_between_members_as_percent_of_their_mean_size": 21.0}, "HSE06-D3(BJ) against r²SCAN+rVV10": {"on_each_member's_sign": {"agree": 2, "disagree": 0}, "on_each_pair's_order": {"agree": 1, "disagree": 0}, "mean_difference": -0.135, "mean_absolute_difference_as_percent_of_the_mean_size": 8.3, "mean_absolute_difference_in_changes_between_members_as_percent_of_their_mean_size": 2.2}, "ωB97M-V against r²SCAN+rVV10": {"on_each_member's_sign": {"agree": 2, "disagree": 0}, "on_each_pair's_order": {"agree": 1, "disagree": 0}, "mean_difference": -0.16, "mean_absolute_difference_as_percent_of_the_mean_size": 9.8, "mean_absolute_difference_in_changes_between_members_as_percent_of_their_mean_size": 7.5}}}, {"quantity": "the energy of the fastest reaction's top on the layer with one molecule missing, from the reactants, in eV"}]}